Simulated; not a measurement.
{"formula": "Sc7Rh2S2", "space_group": "Imm2", "property": "plasma frequency and Fermi velocity", "method": {"name": "r²SCAN", "program": "The DFT code and BoltzTraP2 26.3.1", "known_error": "In our tests on 28 metals, its plasma frequencies missed the measured ones by 13% in the median and were mostly too high, most of all in the magnets Fe and FeSn, at 1.7 and 2.6 times the measured."}, "notes": ["BoltzTraP2 interpolated the bands from 181 irreducible k-points. The sums over the Fermi surface are at 300 K, without spin–orbit coupling. The plasma frequency is Drude's, unscreened. All electrons are taken to have one mean free path λ, which isn't calculated. Correlations that make electrons heavier are left out."], "values": {"plasma_frequency_eV": 1.51, "rms_fermi_velocity_1e5_m_per_s": 1.65, "resistivity_times_mean_free_path_1e-16_ohm_m2": 39.7, "lowest_plasma_frequency_eV": 1.06, "highest_plasma_frequency_eV": 2.1, "resistivity_times_mean_free_path_along_best_axis_1e-16_ohm_m2": 21.7, "resistivity_times_mean_free_path_along_worst_axis_1e-16_ohm_m2": 76.7}, "structure": {"cell": {"a": 3.605, "b": 13.87, "c": 8.474}, "sites": [["Sc", "2a", 0, 0, 0], ["Sc", "4d", 0, 0.1184, 0.4034], ["Sc", "4d", 0, 0.3201, 0.6223], ["Sc", "4d", 0, 0.3658, 0.2451], ["Rh", "4d", 0, 0.239, 0.9271], ["S", "2a", 0, 0, 0.6518], ["S", "2b", 0, 0.5, 0.7491]], "relaxed_in": "r²SCAN", "starting_structure": "a guess, made by putting other elements into a structure that a learned potential had relaxed, and scaling its cell"}, "ground_state": {"method": "r²SCAN", "program": "dft", "energy_above_hull_meV_per_atom": 20, "magnetic_order": "none"}, "notes_on_the_results": {"notes": ["The plasma frequency is 2.10 eV along a, 1.12 along b and 1.06 along c, with a root mean square of 1.51. On their own k-mesh, these sums have 0.61 states per eV and atom at the Fermi level.", "The resistivity times λ is 21.7 × 10⁻¹⁶ Ω m² along a, 60.6 along b and 76.7 along c, with a harmonic mean of 39.7."]}, "run_times": {"this_property": ["r²SCAN single point with band energies, 3 runs (11 atoms, 225 k-points): from 12 s (bands at 76 k-points) to 33 s (bands at 320 k-points) on 16 vCPUs (AMD EPYC), summing to 66 s.", "BoltzTraP2, band interpolation and Boltzmann transport, 2 runs (11 atoms): 4 s (9 bands, 181 irreducible k-points) and 5 s (8 bands, 76 irreducible k-points) on 4 vCPUs (AMD EPYC).", "Together these used 18 vCPU-minutes."]}}